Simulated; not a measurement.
{"formula": "Rb2Ge4O7", "space_group": "P-3m1", "property": "elastic stiffness", "method": {"name": "r²SCAN, from the stresses under strains of about 1% with the atoms relaxed, at 0 K", "program": "dft", "known_error": "In our tests of r²SCAN on semiconductors and insulators without moments, the bulk modulus was typically 6% from the measured one (167 crystals), and the shear modulus 4%, mostly too high (57)."}, "notes": ["The constants are the independent ones, in Voigt's notation, with x along a and y in the plane of a and b.", "The first three moduli are a polycrystal's, as Hill's means of Reuss's and Voigt's bounds, and they give the sound speeds and the Debye temperature. The hydrostatic bulk modulus is a single crystal's, in the limit of zero pressure. The minimum conductivity is Cahill's estimate of what vibrations alone would carry in the same solid fully disordered, at high temperature, and isn't the crystal's.", "An elastically stable crystal can still have unstable vibrations.", "The remaining notes are on the crystal's structure and ground state.", "The gap in r²SCAN is typically 20 to 30% too narrow, by our tests."], "values": {"bulk_modulus_GPa": 55.4, "shear_modulus_GPa": 30.5, "young_modulus_GPa": 77.3, "poisson_ratio": 0.27, "elastically_stable": true, "elastic_constants_GPa": {"C11": 151, "C12": 54.8, "C13": 22.2, "C33": 61.1, "C44": 17.6, "C14": -1.8}, "density_g_per_cm3": 4.26, "hydrostatic_bulk_modulus_GPa": 48.4, "bulk_modulus_bounds_GPa": [48.4, 62.5], "shear_modulus_bounds_GPa": [26.6, 34.3], "universal_anisotropy_index": 1.7, "bulk_over_shear_modulus": 1.82, "young_moduli_along_x_y_z_GPa": [128, 128, 56.3], "linear_compressibilities_along_x_y_z_per_TPa": [3.35, 3.35, 13.9], "longitudinal_sound_speed_km_per_s": 4.75, "transverse_sound_speed_km_per_s": 2.68, "mean_sound_speed_km_per_s": 2.98, "debye_temperature_K": 343, "minimum_lattice_thermal_conductivity_W_per_m_K": 0.84}, "structure": {"cell": {"a": 5.576, "c": 8.304}, "sites": [["Rb", "2d", "1/3", "2/3", 0.4057], ["Ge", "2c", 0, 0, 0.2085], ["Ge", "2d", "1/3", "2/3", 0.8518], ["O", "1a", 0, 0, 0], ["O", "6i", 0.1708, 0.8292, 0.7196]], "relaxed_in": "r²SCAN", "starting_structure": "a guess, made by putting other elements into another crystal's structure, and relaxing or resizing it with learned potentials"}, "ground_state": {"method": "r²SCAN", "program": "dft", "energy_above_hull_meV_per_atom": 0, "magnetic_order": "none"}, "run_times": {"this_property": ["r²SCAN relaxation in a fixed cell for the elastic constants, 5 runs (13 atoms, 108 k-points): from 11 s (4 steps) to 31 s (6 steps) on 16 vCPUs (Intel Xeon), summing to 1.7 min."]}}